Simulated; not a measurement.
{"property": "how strain changes a point defect's energies", "host": "germanium", "formula": "Ge", "defect": "O on a site of Ge", "symbol": "O_Ge", "method": "Plane-wave PAW DFT, in a supercell of 256 sites with one k-point away from Γ, Gaussian smearing of 0.01 eV and no symmetry, at 0 K and without vibrations, dispersion or spin–orbit coupling. Each charge starts from its own lowest site, structure and spin, which a search of many sites, rebonded shapes and random moves had found in r²SCAN and HSE06, without strain. Other low shapes or spins were tried again here, and any that came lower was taken. HSE06 relaxed the atoms to 0.005 eV/Å without strain, and to 0.01 at each strain of the series. DD-r²SCAN and r²SCAN each moved the atoms again, without strain. Each method has its own lattice and elastic constants, and its cutoff's middle is 510 eV in HSE06, 570 eV in DD-r²SCAN and 570 eV in r²SCAN. DD-r²SCAN is a dielectric-dependent global hybrid on r²SCAN, whose 5.8% of exact exchange is the inverse of r²SCAN's optical permittivity. Each relaxed cell was searched for lower electronic states, with an open shell's net spin held. A strained one starts from the unstrained structure and magnetic order, so another form may come lower under strain. Dipoles come from the stress less the perfect supercell's, averaged over the defect's own symmetry. Charged formation energies have Kumagai and Oba's correction, with r²SCAN's static permittivity and its slope in the strain. Their dipoles take the band edge's own slope, in place of the program's estimated offset.", "known_error": "Against measurements, and as a share of their mean size, HSE06 missed the volumes of 12 dopants in Si, Ge, GaAs and diamond by 20% on average, the pressure shifts of 16 levels in Si, Ge, GaAs and InP by 19%, and the traceless dipoles of 6 defects in Si and diamond by 26%, with every clear sign right. Most of those levels' shifts are largely the band's own. No other host was checked, and so no oxide or nitride.", "definitions": "Strain and stress are positive in tension. The conventional cell's a lies along x and its b in the plane of x and y, and tensors are listed as xx, yy, zz, yz, xz and xy. The elastic dipole is minus the formation energy's slope in the strain, with the atoms' chemical potentials fixed. The relaxation volume is that energy's slope in the pressure, where 1 Å³ is 6.24 meV/GPa. It's the crystal's change of volume at a fixed number of sites. An atom's listed neighbours are only its nearest, and may leave out bonds that are over about a tenth longer. A charged defect's values depend on where its electrons go, and have the Fermi level tied to the valence band's top unless they name the conduction band. Where a strain splits either edge, dipoles and slopes take its mean, while the series takes the highest valence state and the lowest conduction one. Germanium's gap and conduction edge are taken at L, as in the real crystal, though a method can put Γ lower. Under biaxial strain the crystal is a film on the named plane with a free face, and under uniaxial stress a bar along the named direction with free sides, both by linear elasticity. Slopes are for the printed orientation under each equivalent plane or direction. The series takes at each sign the one that lowers the energy most, as if the defect could turn. Each charge is oriented and turned by itself, so the difference of two charges' printed slopes needn't be a level's.", "notes": ["In this host relaxation volumes, and the slopes that follow from them, depend on the supercell's size. In r²SCAN a larger supercell changed 9 of 13 tested states' relaxation volumes in this host by 12 to 36%."], "host_crystal": {"space_group": "Fd-3m", "a_b_c_Å": {"HSE06": [5.686, 5.686, 5.686], "DD-r²SCAN": [5.667, 5.667, 5.667], "r²SCAN": [5.676, 5.676, 5.676]}, "volume_per_atom_Å3": {"HSE06": 22.98, "DD-r²SCAN": 22.75, "r²SCAN": 22.86}, "bulk_modulus_GPa": {"HSE06": 72, "DD-r²SCAN": 74, "r²SCAN": 72}, "elastic_constants_in_HSE06_GPa": {"C11": 128, "C12": 44, "C44": 68}, "band_gap_eV": {"HSE06": 0.74, "DD-r²SCAN": 0.67, "r²SCAN": 0.43}, "gap_under_pressure_meV_per_GPa": {"HSE06": 51.2, "DD-r²SCAN": 48.4, "r²SCAN": 46.5}, "dipole_to_add_per_unit_charge_for_the_conduction_band_in_HSE06_eV": [3.7, 3.7, 3.7, 0.0, 0.0, 0.0]}, "states": [{"charge": 0, "net_spin_μB": 0, "structure_in_HSE06": {"point_group_within_0.04_Å": "mm2", "in_words": "One O has 2 Ge at 1.84 Å, and lies 1.01 Å from a site of Ge, which in the perfect crystal has 4 neighbours at a mean 2.46 Å. The host's other largest moves are Ge by 0.41 Å, Ge by 0.41 Å, Ge by 0.33 Å and Ge by 0.33 Å.", "nearest_atoms_Å": ["O 0.00 0.00 0.00", "Ge 1.23 -0.59 -1.23", "Ge -1.23 -0.59 1.23", "Ge -1.14 2.50 -1.14", "Ge 1.14 2.49 1.14"]}, "Bader_charges_and_volumes_in_HSE06": "O -1.32 e and 15.6 Å³", "elastic_dipole_eV": {"HSE06": [-11.7, 3.8, -11.7, 0.0, -0.5, 0.0], "DD-r²SCAN": [-11.0, 4.0, -11.0, 0.0, -0.2, 0.0], "r²SCAN": [-10.4, 3.9, -10.4, 0.0, 0.0, 0.0]}, "relaxation_volume_Å3": {"HSE06": -14.4, "DD-r²SCAN": -13.1, "r²SCAN": -12.6}, "slopes_of_the_formation_energy": {"meV_per_%_of_biaxial_strain": {"(0 0 1), (1 0 0)": {"HSE06": -3, "DD-r²SCAN": -7, "r²SCAN": -7}, "(0 1 0)": {"HSE06": 260, "DD-r²SCAN": 248, "r²SCAN": 235}}, "meV_per_%_of_strain_under_uniaxial_stress": {"[1 1 0], [1 -1 0], [0 1 1], [0 1 -1]": {"HSE06": -1, "DD-r²SCAN": -3, "r²SCAN": -3}, "[1 0 -1]": {"HSE06": 122, "DD-r²SCAN": 119, "r²SCAN": 115}, "[1 0 1]": {"HSE06": 132, "DD-r²SCAN": 123, "r²SCAN": 115}}}}, {"charge": -1, "net_spin_μB": 1, "structure_in_HSE06": {"point_group_within_0.04_Å": "mm2", "in_words": "One O has 2 Ge at 1.82 Å, and lies 1.09 Å from a site of Ge, which in the perfect crystal has 4 neighbours at a mean 2.46 Å. The host's other largest moves are Ge by 0.36 Å, Ge by 0.35 Å, Ge by 0.32 Å and Ge by 0.32 Å. The largest moments, in μB, are 0.19 on Ge and 0.19 on Ge.", "nearest_atoms_Å": ["O 0.00 0.00 0.00", "Ge 1.23 -1.24 -0.52", "Ge -1.24 1.23 -0.52", "Ge -1.17 -1.17 2.47", "Ge 1.17 1.17 2.47"]}, "Bader_charges_and_volumes_in_HSE06": "O -1.32 e and 15.4 Å³", "elastic_dipole_eV": {"HSE06": [-9.1, -9.1, 3.0, 0.0, 0.0, 3.8], "DD-r²SCAN": [-8.9, -8.9, 3.0, 0.0, 0.0, 3.8], "r²SCAN": [-8.6, -8.6, 2.9, 0.0, 0.0, 3.6]}, "relaxation_volume_Å3": {"HSE06": -11.2, "DD-r²SCAN": -10.7, "r²SCAN": -10.7}, "relaxation_volume_with_the_Fermi_level_at_the_conduction_band_Å3": {"HSE06": -19.4, "DD-r²SCAN": -18.5, "r²SCAN": -18.1}, "slopes_of_the_formation_energy": {"meV_per_%_of_biaxial_strain": {"(0 0 1)": {"HSE06": 202, "DD-r²SCAN": 199, "r²SCAN": 192}, "(0 1 0), (1 0 0)": {"HSE06": -3, "DD-r²SCAN": -3, "r²SCAN": -3}}, "meV_per_%_of_strain_under_uniaxial_stress": {"[1 1 0]": {"HSE06": 60, "DD-r²SCAN": 58, "r²SCAN": 57}, "[1 -1 0]": {"HSE06": 138, "DD-r²SCAN": 136, "r²SCAN": 132}, "[1 0 -1], [0 1 1], [1 0 1], [0 1 -1]": {"HSE06": -1, "DD-r²SCAN": -1, "r²SCAN": -1}}}}, {"charge": -2, "net_spin_μB": 0, "structure_in_HSE06": {"point_group_within_0.04_Å": "mm2", "in_words": "One O lies between the sites, with 2 Ge at 1.81 Å. A site of Ge, which in the perfect crystal has 4 neighbours at a mean 2.46 Å, is empty, with 2 Ge at 2.07 to 2.08 Å and 2 Ge at 2.39 Å from its middle. The host's other largest moves are Ge by 0.40 Å, Ge by 0.40 Å, Ge by 0.32 Å and Ge by 0.32 Å.", "nearest_atoms_Å": ["O 0.00 0.61 0.00", "Ge -1.25 1.01 -1.24", "Ge 1.24 1.01 1.25", "Ge 1.16 -1.87 -1.16", "Ge -1.17 -1.86 1.17"]}, "Bader_charges_and_volumes_in_HSE06": "O -1.33 e and 15.0 Å³", "elastic_dipole_eV": {"HSE06": [-6.6, 2.4, -6.6, 0.0, -7.5, 0.0], "DD-r²SCAN": [-6.5, 2.3, -6.5, 0.0, -7.4, 0.0], "r²SCAN": [-6.4, 2.3, -6.4, 0.0, -6.8, 0.0]}, "relaxation_volume_Å3": {"HSE06": -8.0, "DD-r²SCAN": -7.7, "r²SCAN": -7.7}, "relaxation_volume_with_the_Fermi_level_at_the_conduction_band_Å3": {"HSE06": -24.4, "DD-r²SCAN": -23.2, "r²SCAN": -22.6}, "slopes_of_the_formation_energy": {"meV_per_%_of_biaxial_strain": {"(0 0 1), (1 0 0)": {"HSE06": -4, "DD-r²SCAN": -3, "r²SCAN": -4}, "(0 1 0)": {"HSE06": 149, "DD-r²SCAN": 145, "r²SCAN": 144}}, "meV_per_%_of_strain_under_uniaxial_stress": {"[1 1 0], [1 -1 0], [0 1 1], [0 1 -1]": {"HSE06": -2, "DD-r²SCAN": -2, "r²SCAN": -2}, "[1 0 -1]": {"HSE06": -4, "DD-r²SCAN": -4, "r²SCAN": 1}, "[1 0 1]": {"HSE06": 149, "DD-r²SCAN": 147, "r²SCAN": 140}}}}], "levels": [{"transition": "(0/-1)", "above_the_valence_band_eV": {"HSE06": 0.32, "DD-r²SCAN": 0.25, "r²SCAN": 0.16}, "growth_of_its_distance_from_the_valence_band_meV_per_GPa": {"HSE06": 20, "DD-r²SCAN": 14, "r²SCAN": 12}, "growth_of_its_distance_from_the_conduction_band_meV_per_GPa": {"HSE06": 31, "DD-r²SCAN": 34, "r²SCAN": 35}}, {"transition": "(-1/-2)", "above_the_valence_band_eV": {"HSE06": 0.59, "DD-r²SCAN": 0.55, "r²SCAN": 0.42}, "growth_of_its_distance_from_the_valence_band_meV_per_GPa": {"HSE06": 20, "DD-r²SCAN": 19, "r²SCAN": 18}, "growth_of_its_distance_from_the_conduction_band_meV_per_GPa": {"HSE06": 31, "DD-r²SCAN": 30, "r²SCAN": 28}}], "agreement_of_the_methods": "Each of the defect's volumes and slopes has 3 methods. Of the 17 that aren't close to zero, they agree on every sign, and their range is a median 6% of the largest size. They agree on the order of the charges' volumes.", "series_in_HSE06": {"hydrostatic_pressure": {"volume_change_%": [-1.5, 0.0, 1.5], "pressure_GPa": [1.12, 0.0, -1.04], "band_gap_eV": [0.796, 0.74, 0.686], "charge_0": {"change_in_formation_energy_meV": [-106, 0, 89], "mean_distance_from_O_to_its_2_nearest_Ge_Å": [1.835, 1.836, 1.836]}, "charge_-1": {"change_in_formation_energy_meV": [-84, 0, 70], "mean_distance_from_O_to_its_2_nearest_Ge_Å": [1.819, 1.82, 1.822]}, "charge_-2": {"change_in_formation_energy_meV": [-64, 0, 50], "mean_distance_from_O_to_its_2_nearest_Ge_Å": [1.803, 1.806, 1.81]}, "(0/-1)_above_the_valence_band_eV": [0.346, 0.324, 0.305], "(-1/-2)_above_the_valence_band_eV": [0.609, 0.589, 0.569]}, "biaxial_strain_on_(0 0 1)_unless_another_is_named": {"strain_%": [-2.0, -1.0, 0.0, 1.0, 2.0], "stress_GPa": [-3.05, -1.47, 0.0, 1.36, 2.62], "volume_change_per_unit_strain": 1.3, "band_gap_eV": [0.714, 0.735, 0.74, 0.598, 0.45], "rise_of_the_valence_top_beyond_its_mean_slope_meV": [102, 49, 0, 90, 178], "what_spin–orbit_coupling_would_add_to_that_rise_meV": [1, 1, 0, -35, -53], "charge_0": {"plane": ["(0 1 0)", "(0 1 0)", null, "(0 0 1)", "(0 0 1)"], "change_in_formation_energy_meV": [-611, -284, 0, -11, -39], "mean_distance_from_O_to_its_2_nearest_Ge_Å": [1.827, 1.831, 1.836, 1.834, 1.833]}, "charge_-1": {"plane": ["(0 0 1)", "(0 0 1)", null, "(0 1 0)", "(0 1 0)"], "change_in_formation_energy_meV": [-580, -270, 0, -101, -217], "mean_distance_from_O_to_its_2_nearest_Ge_Å": [1.814, 1.817, 1.82, 1.822, 1.823]}, "charge_-2": {"plane": ["(0 1 0)", "(0 1 0)", null, "(0 0 1)", "(0 0 1)"], "change_in_formation_energy_meV": [-564, -263, 0, -196, -411], "mean_distance_from_O_to_its_2_nearest_Ge_Å": [1.803, 1.804, 1.806, 1.809, 1.813]}, "(0/-1)_above_the_valence_band_eV": [0.354, 0.338, 0.324, 0.234, 0.145], "(-1/-2)_above_the_valence_band_eV": [0.605, 0.596, 0.589, 0.494, 0.395]}, "uniaxial_stress_along_[1 1 0]_unless_another_is_named": {"strain_%": [-1.0, 0.0, 1.0], "stress_GPa": [-1.42, 0.0, 1.35], "volume_change_per_unit_strain": 0.64, "band_gap_eV": [0.639, 0.74, 0.615], "rise_of_the_valence_top_beyond_its_mean_slope_meV": [68, 0, 43], "what_spin–orbit_coupling_would_add_to_that_rise_meV": [-26, 0, -11], "charge_0": {"direction": ["[1 0 1]", null, "[1 1 0]"], "change_in_formation_energy_meV": [-148, 0, -8], "mean_distance_from_O_to_its_2_nearest_Ge_Å": [1.836, 1.836, 1.835]}, "charge_-1": {"direction": ["[1 -1 0]", null, "[1 0 -1]"], "change_in_formation_energy_meV": [-212, 0, -52], "mean_distance_from_O_to_its_2_nearest_Ge_Å": [1.817, 1.82, 1.822]}, "charge_-2": {"direction": ["[1 0 1]", null, "[1 0 -1]"], "change_in_formation_energy_meV": [-292, 0, -95], "mean_distance_from_O_to_its_2_nearest_Ge_Å": [1.802, 1.806, 1.805]}, "(0/-1)_above_the_valence_band_eV": [0.26, 0.324, 0.28], "(-1/-2)_above_the_valence_band_eV": [0.508, 0.589, 0.546]}}, "run_times": ["HSE06 relaxation and search for lower states of the perfect supercell, in the DFT code (256 atoms): 115 s on one H200.", "HSE06 relaxation and search for lower states, in the DFT code, 3 runs (256 atoms): 135 to 143 s each on one H200.", "HSE06 relaxations and searches for lower states under strain of the perfect supercell, in the DFT code, 3 runs (256 atoms): 223 to 445 s each on one H100.", "HSE06 relaxations and searches for lower states under strain of the perfect supercell, in the DFT code, 4 runs (256 atoms): 217 to 415 s each on one H200.", "HSE06 relaxations and searches for lower states under strain, in the DFT code, 3 runs (256 atoms): 1,011 to 1,039 s each on one H200.", "r²SCAN relaxation and search for lower states of the perfect supercell, in the DFT code (256 atoms): 295 s on 32 vCPUs (AMD EPYC).", "r²SCAN relaxation, in the DFT code, 4 runs (256 atoms): 267 to 544 s each on 32 vCPUs (AMD EPYC).", "DD-r²SCAN relaxation and search for lower states of the perfect supercell, in the DFT code (256 atoms): 132 s on one H200.", "DD-r²SCAN relaxation and search for lower states, in the DFT code, 3 runs (256 atoms): 151 to 168 s each on one H200.", "r²SCAN relaxation and search for lower states, in the DFT code, 3 runs (256 atoms): 586 to 1,018 s each on 32 vCPUs (AMD EPYC)."]}